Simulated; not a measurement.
{"property": "local vibrational modes of a defect", "host": "wurtzite BeO", "formula": "BeO", "defect": "B on a site of Be paired with a vacancy of Be", "symbol": "B_Be–v_Be", "charge": "+1", "space_group_of_the_host": "P6_3mc", "series": ["Local modes of B on a site of Be paired with another defect, in wurtzite BeO", "Local modes of B_Be–v_Be in wurtzite BeO, by charge", "Local modes of B_Be–v_Be(+1) across hosts"], "method": "Every value is calculated by DFT, and not measured, in the plane-wave PAW program VASP 6.6.1, and is in the meta-GGA r²SCAN unless it's under another method's name. The cell has 104 sites, on the lattice of r²SCAN in our DFT code, with one mean-value k-point, a cutoff of 500 eV and the PAW files B_GW, Be and O_GW_new. Its charge has a uniform background, and its forces no correction for that. Each run began with a rough one in PBEsol, from neutral atoms, whose mismatch in charge can set off a BRMIX warning there. The form and spin that it starts from were the lowest at this charge in HSE06, in a search of many sites, shapes and spins in our DFT code, on an earlier build, in which this charge is stable for some Fermi levels. That leaves out states whose carrier spreads into the host's bands. Such a search misses a lower form in about 4% of cases. r²SCAN relaxed that start, and moved the light atom (B#1) by ±0.02 Å along three axes. The other force constants began as the perfect supercell's in r²SCAN, with guessed springs for new bonds. Those that a local mode needs were then calculated, by further moves along it, until at least 95% of it lay along calculated moves. That analysis is by our own code. To compare methods, the screened hybrid HSE06 and the GGAs PBEsol and RPBE were each set to relax the defect in that cell, and to move it there along the highest of those modes, up to three (only the highest of a degenerate set), allowing for a small change in their shape. All keep that one lattice. Each method's own would change its values. There is no dispersion term, spin–orbit coupling, temperature or zero-point expansion of the lattice.", "lab_check": "For modes of heavier atoms, r²SCAN passed a check against 45 measured lines in semiconductors, with none in an oxide. It found no mode for one. Its harmonic values of the rest were 2.0% off on average and 9% at worst, and its changes between defects in one host were 8% off, with the right sign in 269 of the 270 that were over 3%. HSE06 was about 2% off, and PBEsol and RPBE 3 to 4% too low. Over both H and heavier atoms, 45 isotope shifts were 4.6% off. Most of the measured lines were read in abstracts, reviews and tables, and no mode in a gap of the host's bands was among them.", "known_error": "In 95 defects in oxides, nitrides and other crystals with wide gaps, a cell of about twice this size changed local modes by 0.5% on average and 2.6% at most, but for one that relaxed otherwise. A 2×2×2 k-mesh changed those of about 120 defects by 0.2% on average and 3% at most. Harder PAW files at 950 eV changed 115 defects' modes by 0.5% on average and 7% at most. Moving every atom changed three defects' by at most 0.2%. A mode near a band's edge can count as local in one cell and not in another, and one can be missed if it's weakly localised, above all in a gap, or if it lies mostly on a displaced neighbour. Under 1,000 cm⁻¹ HSE06's values, which come from its forces, are now and then rough. ", "definitions": "A local mode here lies outside the perfect crystal's phonon bands (over 1% above their top, or in a gap and 2.5% clear of them), and has at least 30% of its kinetic energy on the light atoms and their neighbours. The defect's other atoms may have modes of their own, which are given apart, and only where they were calculated and lie over 2% above the bands. The point group is that of the atoms within about 3 Å of the defect, to 0.05 Å. Modes that it makes degenerate are given as one, at their mean, since the cell's shape and its k-points can split them, and can lower the point group too. Wavenumbers are harmonic unless they're called anharmonic, and are for each element's commonest isotope. Whether a mode shows in infrared absorption or Raman scattering isn't calculated. A light atom's force constants and own wavenumbers are with every other atom held, along its three principal axes, and aren't lines of a spectrum. Its quartiles are those of the wavenumbers among which its kinetic energy along that axis is shared once all atoms move. Inside the host's bands these are rough, since they rest mostly on the perfect crystal's force constants, and are no sharp lines. A small v is a vacancy.", "structure_in_r²SCAN": {"shape": "One B lies on a 4-fold site of Be, with 4 O at 1.42 to 1.54 Å. A 4-fold site of Be is empty, 2.69 Å from the B.", "point_group": "C1", "atoms_Å": {"B#1": "0.000 0.000 0.000", "O#2": "0.086 1.328 -0.510", "O#3": "-1.253 -0.734 -0.479", "O#4": "1.230 -0.785 -0.474", "O#5": "-0.021 -0.023 1.536", "O#6": "-2.852 1.482 -0.544", "O#7": "-1.397 2.320 1.815", "O#8": "-1.389 4.012 -0.552"}, "largest_force_left_eV/Å": 0.007}, "electrons_in_r²SCAN": {"net_spin_μB": 2, "moments_in_the_atoms'_spheres_μB": {"O#6": 0.47, "O#7": 0.48, "O#8": 0.53}, "least_gap_within_one_spin_at_the_k_point_eV": 0.44, "energies_of_other_net_spins_above_it_unrelaxed_eV": {"0 μB, with every electron paired (opposed spins weren't tried, and may lie lower)": 0.9, "4 μB": 8.91}}, "top_of_the_host's_phonon_bands_in_r²SCAN": "1090 cm⁻¹, from the force constants of a perfect cell of 224 sites. Those lack the long-range field of the longest longitudinal optical waves, which may lie higher, or in a gap. Without that field a gap among the optical bands can also close, and a mode in it then isn't listed.", "local_modes": [{"r²SCAN_wavenumber_cm⁻¹": 1120, "degeneracy": 1, "lies": "3% above the host's phonon bands, but so near them that the longest longitudinal optical waves, which the cell lacks, may reach it", "motion": "It mainly stretches O#2–B#1.", "shares_of_its_kinetic_energy": {"B#1": 0.53, "O#2": 0.17}, "moves_for_a_longest_of_1": {"B#1": "-0.13 -0.91 0.38", "O#2": "0.05 0.44 -0.18", "O#3": "-0.02 0.08 -0.07", "O#4": "0.06 0.09 -0.07", "O#5": "0.02 0.12 0.00"}, "changes_of_bonds_with_those_moves": {"B#1–O#2": 1.47, "B#1–O#3": -0.43, "B#1–O#4": -0.23, "B#1–O#5": -0.4}, "direction_of_B#1's_move": "67° from the c axis", "isotopes_in_r²SCAN": [{"change": "¹⁰B in place of ¹¹B at B#1", "wavenumber_cm⁻¹": 1151, "shift_cm⁻¹": 30.7}, {"change": "¹⁸O in place of ¹⁶O at O#2", "wavenumber_cm⁻¹": 1110, "shift_cm⁻¹": -10.2}], "by_method_cm⁻¹": {"r²SCAN": 1120, "HSE06": 1128, "PBEsol": 1097, "RPBE": 1101, "r²SCAN with harder PAW files at 950 eV": 1128}, "methods'_range_as_%_of_their_mean": 2.8}], "light_atoms_in_r²SCAN": [{"atom": "B#1", "neighbours_Å": {"O#2": 1.425, "O#3": 1.529, "O#4": 1.535, "O#5": 1.537}, "principal_axes": [{"axis": "-0.13 -0.92 0.37", "force_constant_eV/Å²": 36.0, "own_wavenumber_cm⁻¹": 943, "quartiles_cm⁻¹": [650, 1120, 1120]}, {"axis": "0.62 0.21 0.76", "force_constant_eV/Å²": 25.3, "own_wavenumber_cm⁻¹": 791, "quartiles_cm⁻¹": [640, 740, 940]}, {"axis": "0.77 -0.33 -0.54", "force_constant_eV/Å²": 23.3, "own_wavenumber_cm⁻¹": 758, "quartiles_cm⁻¹": [630, 710, 950]}]}], "bonds_by_method_Å": {"B#1–O#2": {"r²SCAN": 1.425, "HSE06": 1.428, "PBEsol": 1.429, "RPBE": 1.431, "r²SCAN with harder PAW files at 950 eV": 1.426}}, "host_crystal": {"primitive_cell_Å": ["2.6907 0.0000 0.0000", "-1.3454 2.3303 0.0000", "0.0000 0.0000 4.3706"], "supercell_matrices": {"104 sites": [[-1, -4, 0], [-3, 1, 0], [-1, -2, -2]]}}, "run_times": ["r²SCAN relaxation, force constants and local modes, in VASP, in the small cell (103 atoms): 2,590 s on 16 vCPUs (AMD EPYC).", "HSE06 relaxation and displacements, in VASP, in the small cell (103 atoms): 6,683 s on 32 vCPUs (AMD EPYC).", "PBEsol relaxation and displacements, in VASP, in the small cell (103 atoms): 759 s on 16 vCPUs (AMD EPYC).", "RPBE relaxation and displacements, in VASP, in the small cell (103 atoms): 509 s on 16 vCPUs (Intel Xeon).", "r²SCAN relaxation and displacements, in VASP, in the small cell, with harder PAW files at 950 eV (103 atoms): 3,007 s on 16 vCPUs (AMD EPYC).", "r²SCAN single point at another spin, in VASP, in the small cell, 2 runs (103 atoms): 165 to 269 s each on 16 vCPUs (AMD EPYC)."]}